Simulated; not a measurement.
{"formula": "EuAl4S7", "space_group": "Pmn2_1", "property": "effective masses", "method": {"name": "r²SCAN without spin–orbit coupling or phonons, as the bare bands' conductivity masses, averaged over each edge's carriers at 300 K", "program": "The DFT code and BoltzTraP2 26.3.1", "known_error": "We have no test on magnets or on bands as narrow as its holes', whose masses depend strongly on the functional, and whose real carriers often hop as small polarons."}, "notes": ["A carrier's mass is the harmonic mean over directions.", "The distance to the next band is the least at one k-point, among the states within 0.1 eV of the edge.", "A density-of-states mass is that of one band with both spins which would hold as many carriers.", "Spin–orbit coupling on its heavy atoms can change the masses markedly.", "Spin–orbit coupling splits a degenerate valence top, and can make the holes' density-of-states mass lighter.", "The moments are held in their order, which a real crystal may have lost at 300 K. Another order, even of nearly the same energy, can halve or double a heavy mass.", "Values are capped at 50 mₑ. A heavier mass is only rough, and the interpolation's noise can make it far too light.", "r²SCAN puts europium's filled 4f states too high, so the holes here may be theirs where a real crystal's aren't.", "Coordinates of k are in the reciprocal axes of the conventional cell.", "The remaining notes are on the crystal's structure and ground state.", "r²SCAN can make the volume of a compound of divalent Eu 5% too small.", "r²SCAN puts europium's filled 4f states too high, so the real gap may be much wider than r²SCAN's.", "r²SCAN can choose the wrong magnetic order, or give one to a crystal that really has none."], "caution": "Some of these results are doubtful; see the notes after them.", "structure": {"cell": {"a": 14.972, "b": 6.245, "c": 5.964}, "sites": [["Eu", "2a", 0, 0.1045, 0], ["Al", "4b", 0.1199, 0.6599, 0.2962], ["Al", "4b", 0.2488, 0.1746, 0.3085], ["S", "2a", 0, 0.8378, 0.4199], ["S", "4b", 0.1168, 0.315, 0.3922], ["S", "4b", 0.1189, 0.7092, 0.9235], ["S", "4b", 0.248, 0.8237, 0.4222]], "relaxed_in": "r²SCAN", "starting_structure": "a guess, made by putting other elements into another crystal's structure, and relaxing or resizing it with learned potentials"}, "values": {"electron_mass_mₑ": 0.62, "electron_masses_by_direction_mₑ": {"along a": 0.31, "along c": 0.94, "along b": 1.7}, "electron_density_of_states_mass_mₑ": 0.49, "effective_density_of_conduction_states_at_300_K_per_cm3": 8.5e+18, "conduction_bottom_at": "Γ", "distance_to_the_next_conduction_band_of_its_spin_eV": 0.41, "distance_to_the_conduction_bottom_of_the_other_spin_eV": 0.23, "hole_mass_mₑ": "over 50", "hole_masses_by_direction_mₑ": {"along c": "over 50", "along a": "over 50", "along b": "over 50"}, "hole_density_of_states_mass_mₑ": 47, "effective_density_of_valence_states_at_300_K_per_cm3": 8.1e+21, "valence_top_at": "zone-boundary point k = (0.5, 0, 0.5)", "distance_to_the_next_valence_band_of_its_spin_eV": 0.0, "distance_to_the_valence_top_of_the_other_spin_eV": 2.33}, "ground_state": {"method": "r²SCAN", "program": "dft", "energy_above_hull_meV_per_atom": 43, "magnetic_order": "ferromagnetic", "kind_of_order_is_decided_in_this_method": false}, "notes_on_the_results": {"notes": ["The valence band comes within 0.02 eV of its top at Γ too.", "Holes, whose edge lies at the zone-boundary point k = (0.5, 0, 0.5): 970 mₑ along c, 1100 along a and 3700 along b, with a harmonic mean of 1400. Their band comes within 0.02 eV of that edge at Γ, where the gap counts as direct. Their density-of-states mass, that of one band with both spins which would hold as many carriers as all their valleys do, is 47.0 mₑ. Two bands of one spin meet at the edge, to within 5 meV. The other spin's edge lies about 2.33 eV lower.", "The gap of these bands, 1.32 eV, is well under HSE06's, 3.35, so their edges may be other states than the real ones, or have other shapes.", "The remaining notes are on the crystal's structure and ground state.", "The magnetic order is undecided, since the lowest states are too close to rank with confidence.", "The gap depends on the order: in r²SCAN and on the same k-points, another state, with opposed spins and no net moment, has a gap that is 0.10 eV wider."]}, "run_times": {"this_property": ["r²SCAN single point with band energies, 6 runs (24 atoms, 80 k-points, spin-polarised): from 22 s (bands at 27 k-points) to 3.8 min (bands at 320 k-points) on 16 vCPUs, summing to 12 min.", "BoltzTraP2, band interpolation and Boltzmann transport (24 atoms, 17 bands, 531 irreducible k-points): 9 s on 4 vCPUs (AMD EPYC).", "Together these used 3.2 vCPU-hours."]}}